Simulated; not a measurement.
{"formula": "TlRe3Br10", "space_group": "C2/m", "property": "magnetic ground state among collinear orders", "method": {"name": "r²SCAN+rVV10", "program": "dft", "known_error": "On insulators without a U in our tests, it told rightly whether a magnet has a net moment or is an antiferromagnet in 124 of 135, missed measured ordered moments by 0.4 μB on average, and gave an order to 9 of 22 that really have none. Its competing phases and elements may have used any of our builds. Put on one zero, their energies agreed within 0.13 meV per atom in nine of ten, but about one magnetic run in fifty ended in another state."}, "notes": ["The values leave out spin–orbit coupling."], "caution": "Some of these results are doubtful; see the notes after them.", "structure": {"cell": {"a": 14.379, "b": 10.931, "c": 10.093, "beta": 93.03}, "sites": [["Tl", "4g", 0, 0.1984, 0], ["Re", "4i", 0.2342, 0, 0.8167], ["Re", "8j", 0.2014, 0.3893, 0.3676], ["Br", "4i", 0.0664, 0, 0.743], ["Br", "4i", 0.1532, 0, 0.058], ["Br", "4i", 0.3626, 0, 0.435], ["Br", "4i", 0.3709, 0, 0.9754], ["Br", "8j", 0.0435, 0.344, 0.2841], ["Br", "8j", 0.1561, 0.1609, 0.491], ["Br", "8j", 0.2324, 0.2337, 0.8209]], "relaxed_in": "r²SCAN+rVV10", "starting_structure": "a guess, made by putting other elements into another crystal's structure, and relaxing or resizing it with learned potentials"}, "values": {"magnetic_order": "none", "kind_of_order_is_decided_in_this_method": true, "net_moment_μB_per_formula_unit": 0.0}, "ground_state": {"method": "r²SCAN+rVV10", "program": "dft", "energy_above_hull_meV_per_atom": 7}, "notes_on_the_results": {"notes": ["No lower state came from starting with parallel or opposed spins.", "At its size, the gap in r²SCAN+rVV10 is typically 20 to 40% too narrow, by our tests, and can be under half the real one."]}}